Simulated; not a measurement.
{"series": "Adsorption of HCl on GaN(10-10)", "what_changes": "how the surface is ended", "about": "These values are gathered from the members' own records, and the series may have further members that aren't given here. A pair of members is compared in the methods that have both. The methods disagree on it if two put it in opposite orders, each by more than any stated margin, and it's otherwise too close to tell if one is within that margin. Signs are counted likewise. A percentage is null where the mean size is within the margin. Agreement between methods doesn't show that they're right.", "quantities": [{"quantity": "adsorption energy, in eV", "methods_and_checks": ["Plane-wave PAW DFT, with one adsorbate in a periodic slab's cell. A learned potential proposed the poses, r²SCAN+rVV10 relaxed the best, and the other functionals took its lowest structure, which they relaxed again on metals and left as it was elsewhere, so another form may be lower in them. Each value is for the lowest structure found in which the adsorbate stays whole, counted from the clean slab and the free adsorbate, and is negative for binding. A member that reacted in every start, or in effect in its lowest structure, is missing. Reactions weren't searched for and no barrier was calculated, so a member with no remark on a lower product may be only metastable too. Members can also differ in their cell, as each one's coverage shows, and unlike surfaces in their slab's thickness and in how fully they're ended."], "members": [{"member": "GaN(10-10), with one F on each top Ga and one H on each top N", "note": "1.0 per nm²; hydrogen-bonded; the search also met a lower product of a reaction, at -0.85 eV in r²SCAN+rVV10; its class is unchecked against measurements", "r²SCAN+rVV10": -0.49, "rev-vdW-DF2": -0.41, "RPBE-D3": -0.43, "HSE06-D3": -0.48, "ωB97M-V": -0.48}, {"member": "GaN(10-10), with one NH₂ on each top Ga and one H on each top N", "note": "1.0 per nm²; no bond to the surface; the search also met a lower product of a reaction, at -1.64 eV in r²SCAN+rVV10; its class is unchecked against measurements", "r²SCAN+rVV10": -0.21, "rev-vdW-DF2": -0.17, "RPBE-D3": -0.19, "HSE06-D3": -0.21, "ωB97M-V": -0.2}], "agreement": {"margin": 0.05, "all methods": {"on_each_member's_sign": {"agree": 2, "disagree": 0}, "on_each_pair's_order": {"agree": 1, "disagree": 0}}, "rev-vdW-DF2 against r²SCAN+rVV10": {"on_each_member's_sign": {"agree": 2, "disagree": 0}, "on_each_pair's_order": {"agree": 1, "disagree": 0}, "mean_difference": 0.06, "mean_absolute_difference_as_percent_of_the_mean_size": 17.1, "mean_absolute_difference_in_changes_between_members_as_percent_of_their_mean_size": 14.3}, "RPBE-D3 against r²SCAN+rVV10": {"on_each_member's_sign": {"agree": 2, "disagree": 0}, "on_each_pair's_order": {"agree": 1, "disagree": 0}, "mean_difference": 0.04, "mean_absolute_difference_as_percent_of_the_mean_size": 11.4, "mean_absolute_difference_in_changes_between_members_as_percent_of_their_mean_size": 14.3}, "HSE06-D3 against r²SCAN+rVV10": {"on_each_member's_sign": {"agree": 2, "disagree": 0}, "on_each_pair's_order": {"agree": 1, "disagree": 0}, "mean_difference": 0.005, "mean_absolute_difference_as_percent_of_the_mean_size": 1.4, "mean_absolute_difference_in_changes_between_members_as_percent_of_their_mean_size": 3.6}, "ωB97M-V against r²SCAN+rVV10": {"on_each_member's_sign": {"agree": 2, "disagree": 0}, "on_each_pair's_order": {"agree": 1, "disagree": 0}, "mean_difference": 0.01, "mean_absolute_difference_as_percent_of_the_mean_size": 2.9, "mean_absolute_difference_in_changes_between_members_as_percent_of_their_mean_size": 0.0}}}]}